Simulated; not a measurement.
{"subject": "Diffusion of Bi along the coincidence interface of Rh(111) with Ti-terminated TiN(111)", "series": ["Solutes and the host's own atoms diffusing along the coincidence interface of Rh(111) with Ti-terminated TiN(111), in which the moving element changes", "Diffusion of Bi along interfaces of Rh (fcc), in which the liner or cap changes"], "method": "Plane-wave PAW r²SCAN, at a cutoff of 510 eV, with no spin–orbit coupling, zero-point energy, tunnelling or entropy. The periodic cell has 187 sites and one defect, 10.7 Å from its images. Its size is fixed, as are the atoms at its second interface, 13.2 Å away through the Rh and 9.4 Å on the other side. The perfect crystal's cell has 108 sites, and meshes that are about as dense. A learned potential proposed the defect's forms and the hops between them, some of several atoms at once, from 4.5 Å into the Rh, where heights are negative, to 1.0 Å beyond the interface. The guest wasn't tried on the sites of the TiN or inside that, where it may lie lower. An optimiser of ours then relaxed on r²SCAN's forces the forms that might be lowest, and the forms and saddles of the lowest routes, aiming at 0.03 eV/Å, on 4 k-points and with a Gaussian smearing of 0.25 eV. Those runs had no spin. It passed by those of the host's hops that the potential, corrected by the case's DFT results, put about 0.3 eV or more under their route's top. Hops in which atoms pass from site to site in a ring round the cell were left out. Each relaxed hop was traced from end to end, in steps that move no atom by more than about 1 Å, so a short one may have no points but its ends and its top. No frequencies were calculated. Each energy is a single point on 25 k-points, with a search for lower electronic states, extrapolated from a smearing of 0.15 eV. There the program solves a few k-points and interpolates to the rest, and the search's trials take a coarser mesh. The other methods are such single points on r²SCAN's deciding structures, on 25 k-points, scaled to their own volume of Rh: PBEsol (480 eV, lengths × 0.9943) and RPBE (480 eV, lengths × 1.0142). Lengths, charges and moments are r²SCAN's. A route is a chain of hops that carries Bi on without end, at least partly along the named direction, and its migration barrier is its highest point over that defect's lowest form. A guest and its vacancy or extra atom travel together, within about half the cell's width, so routes on which they part are left out. Each activation energy counts from the lowest state in its own cell, so where the interface binds the mover it can have a higher one than the crystal and still carry more. An activation energy adds the cost of forming that defect from the lowest state of Bi in the same cell, with the host's atoms taken from or given to the perfect crystal.", "known_errors": "In random cases without a gap, a second search, twice as hard and on another potential, changed the easiest direction's value by 0.03 eV on average (2% of the mean value), and by over 0.1 eV in 4 of 32, and the other direction's by 0.02 eV on average (1% of the mean value), and by over 0.1 eV in 3 of 32. In tests, mostly of metals' grain boundaries, a new search in a cell of about twice the area changed the easiest direction's value by 0.15 eV on average (8% of the mean value), and by over 0.1 eV in 7 of 12, and the other direction's by 0.13 eV on average (6% of the mean value), and by over 0.1 eV in 3 of 11. One ordered boundary or interface at 0 K isn't a real one, which is more disordered and has many routes.", "lab_check": "This sort missed its lab check, of activation energies along wires' interfaces. Differences between liners or caps were off by 0.39 eV, or 128% of their measured size. Real liners and caps are often amorphous, and ours are crystals.", "clean_interface": {"method": "r²SCAN", "surface_cells_of_wire_and_partner": [16, 13], "angle_between_their_shortest_lattice_vectors_deg": 13.9, "wire_strain_percent": 0, "partner_principal_strains_percent": [-0.4, -0.4], "wire_thickness_A": 13.2, "partner_thickness_A": 9.4, "wire_atoms_in_a_full_layer": 16, "wire_atoms_added_at_the_interface": 0, "wires_outer_layers": [{"atoms": 16, "spacing_from_the_partners_first_layer_A": 2.15}], "pairs_across_the_interface": {"Rh-N": {"shortest_A": 3.32}, "Rh-Ti": {"shortest_A": 2.34, "within_3.62_A": {"pairs_per_nm2": 54.0, "mean_A": 2.91}}}, "work_of_separation_J_m2": 5.56, "work_of_parting_one_layer_within_the_wire_J_m2": 3.4, "found_by": "learned potentials' searches over translations and the number of the wire's atoms, with the lowest forms relaxed in r²SCAN. The orientation and termination were chosen, and the interface was kept sharp."}, "in_the_perfect_crystal": [{"defect": "Bi on a site", "searched": {"PET-MAD": {"starts": 5, "forms": 1}, "r²SCAN": {"forms": 1}}, "forms": [{"form": "A", "Bi": {"neighbours_A": {"Rh": [2.76, 2.76, 2.76, 2.76, 2.76, 2.76, 2.76, 2.76, 2.76, 2.76, 2.76, 2.76]}, "next_atom_beyond_those_A": 3.8, "Voronoi_volume_A3": 14.8, "from_the_nearest_Rh_site_A": 0.0, "Bader_charge_e": 0.69}, "over_the_lowest_form_eV": {"r²SCAN": 0.0}}], "lowest_form_over_the_lowest_state_of_Bi_here_eV": {"r²SCAN": 0.0, "PBEsol": 0.0, "RPBE": 0.0}}, {"defect": "Bi in place of Rh, with one Rh vacancy", "searched": {"PET-MAD": {"starts": 20, "forms": 4, "paths": 8}, "r²SCAN": {"forms": 2, "paths": 2}}, "forms": [{"form": "A", "Bi": {"neighbours_A": {"Rh": [2.68, 2.68, 2.68, 2.68, 2.76, 2.76, 2.84, 2.84, 2.84, 2.84, 2.91]}, "next_atom_beyond_those_A": 3.63, "Voronoi_volume_A3": 16.4, "from_the_nearest_Rh_site_A": 0.2, "Bader_charge_e": 0.67}, "emptiest_Rh_site_before_it_was_emptied": {"neighbours_A": {"Rh": [2.69, 2.69, 2.69, 2.69, 2.69, 2.69, 2.69, 2.69, 2.69, 2.69, 2.69, 2.69]}, "next_atom_beyond_those_A": 3.8, "Voronoi_volume_A3": 13.7}, "nearest_atom_to_that_site_now_A": 2.48, "Bi_to_that_A": 2.48, "over_the_lowest_form_eV": {"r²SCAN": 0.0}}, {"form": "B", "Bi": {"neighbours_A": {"Rh": [2.75, 2.75, 2.75, 2.75, 2.75, 2.76, 2.76, 2.77, 2.77, 2.77, 2.78, 2.78]}, "next_atom_beyond_those_A": 3.79, "Voronoi_volume_A3": 14.9, "from_the_nearest_Rh_site_A": 0.01, "Bader_charge_e": 0.67}, "emptiest_Rh_site_before_it_was_emptied": {"neighbours_A": {"Rh": [2.69, 2.69, 2.69, 2.69, 2.69, 2.69, 2.69, 2.69, 2.69, 2.69, 2.69, 2.69]}, "next_atom_beyond_those_A": 3.8, "Voronoi_volume_A3": 13.7}, "nearest_atom_to_that_site_now_A": 2.59, "Bi_to_that_A": 4.64, "over_the_lowest_form_eV": {"r²SCAN": 0.57}}], "lowest_form_over_the_lowest_state_of_Bi_here_eV": {"r²SCAN": 1.2, "PBEsol": 1.4, "RPBE": 1.12}, "main_hops": [{"hop": 1, "between_forms": ["A", "A"], "atoms_that_move_A": [["Bi", 2.28]], "Bi_at_the_top": {"neighbours_A": {"Rh": [2.52, 2.52, 2.52, 2.52]}, "next_atom_beyond_those_A": 3.0, "Voronoi_volume_A3": 18.2, "Bader_charge_e": 0.77}, "top_over_its_two_ends_eV": {"r²SCAN": [0.74, 0.74]}, "top_over_the_lowest_form_eV": {"r²SCAN": 0.74}}, {"hop": 2, "between_forms": ["A", "B"], "atoms_that_move_A": [["Rh", 2.56]], "Rh_at_the_top": {"neighbours_A": {"Rh": [2.45, 2.46, 2.47, 2.49]}, "next_atom_beyond_those_A": 2.84, "Voronoi_volume_A3": 17.2, "Bader_charge_e": 0.05}, "top_over_its_two_ends_eV": {"r²SCAN": [1.98, 1.41]}, "top_over_the_lowest_form_eV": {"r²SCAN": 1.98}}], "lowest_route_in_any_direction": {"hops_in_a_repeat": 7, "repeat_A": 2.69, "highest_hop": 2, "migration_barrier_eV": {"r²SCAN": 1.98, "PBEsol": 2.11, "RPBE": 1.82}}}, {"defect": "Bi as an interstitial, or on a site beside an interstitial Rh atom", "not_calculated": "The learned potential put this defect's forms, and any routes that it found, over 1 eV above another's."}], "at_the_interface": [{"defect": "Bi on a site", "searched": {"PET-MAD": {"starts": 28, "forms": 12}, "r²SCAN": {"forms": 4}}, "forms": [{"form": "A", "Bi": {"height_A": -3.25, "neighbours_A": {"Rh": [2.74, 2.75, 2.75, 2.76, 2.79, 2.8, 2.81, 2.81, 2.81, 2.81, 2.83, 2.85]}, "next_atom_beyond_those_A": 3.75, "Voronoi_volume_A3": 15.4, "from_the_nearest_Rh_site_A": 0.07, "Bader_charge_e": 0.61}, "over_the_lowest_form_eV": {"r²SCAN": 0.0}}, {"form": "B", "Bi": {"height_A": -3.25, "neighbours_A": {"Rh": [2.74, 2.74, 2.75, 2.76, 2.77, 2.79, 2.79, 2.81, 2.81, 2.83, 2.83, 2.85]}, "next_atom_beyond_those_A": 3.69, "Voronoi_volume_A3": 15.3, "from_the_nearest_Rh_site_A": 0.07, "Bader_charge_e": 0.62}, "over_the_lowest_form_eV": {"r²SCAN": 0.03}}, {"form": "C", "Bi": {"height_A": -3.27, "neighbours_A": {"Rh": [2.73, 2.74, 2.75, 2.75, 2.77, 2.78, 2.78, 2.78, 2.8, 2.82, 2.83, 2.86]}, "next_atom_beyond_those_A": 3.76, "Voronoi_volume_A3": 15.2, "from_the_nearest_Rh_site_A": 0.06, "Bader_charge_e": 0.63}, "over_the_lowest_form_eV": {"r²SCAN": 0.08}}], "lowest_form_over_the_lowest_state_of_Bi_here_eV": {"r²SCAN": 0.0, "PBEsol": 0.0, "RPBE": 0.0}}, {"defect": "Bi in place of Rh, with one Rh vacancy", "searched": {"PET-MAD": {"starts": 292, "forms": 266, "paths": 542}, "r²SCAN": {"forms": 26, "paths": 22, "further_tops_looked_at": 7}}, "forms": [{"form": "A", "Bi": {"height_A": -3.09, "neighbours_A": {"Rh": [2.69, 2.7, 2.71, 2.75, 2.78, 2.79, 2.8, 2.84, 2.9, 2.91, 2.94]}, "next_atom_beyond_those_A": 3.6, "Voronoi_volume_A3": 16.8, "from_the_nearest_Rh_site_A": 0.3, "Bader_charge_e": 0.61}, "emptiest_Rh_site_before_it_was_emptied": {"height_A": -1.18, "neighbours_A": {"Ti": [2.34], "Rh": [2.65, 2.65, 2.65, 2.66, 2.68, 2.69, 2.7, 2.71, 2.73]}, "next_atom_beyond_those_A": 3.4, "Voronoi_volume_A3": 14.0}, "nearest_atom_to_that_site_now_A": 2.16, "Bi_to_that_A": 2.35, "over_the_lowest_form_eV": {"r²SCAN": 0.0}}, {"form": "B", "Bi": {"height_A": -3.27, "neighbours_A": {"Rh": [2.7, 2.73, 2.73, 2.74, 2.79, 2.8, 2.84, 2.84, 2.85, 2.85, 2.94]}, "next_atom_beyond_those_A": 3.71, "Voronoi_volume_A3": 16.9, "from_the_nearest_Rh_site_A": 0.14, "Bader_charge_e": 0.61}, "emptiest_Rh_site_before_it_was_emptied": {"height_A": -3.35, "neighbours_A": {"Rh": [2.65, 2.65, 2.66, 2.68, 2.68, 2.68, 2.69, 2.7, 2.71, 2.71, 2.76, 2.79]}, "next_atom_beyond_those_A": 3.76, "Voronoi_volume_A3": 13.9}, "nearest_atom_to_that_site_now_A": 2.47, "Bi_to_that_A": 2.54, "over_the_lowest_form_eV": {"r²SCAN": 0.06}}, {"form": "C", "Bi": {"height_A": -3.25, "neighbours_A": {"Rh": [2.7, 2.7, 2.73, 2.78, 2.81, 2.82, 2.84, 2.87, 2.87, 2.9, 2.91]}, "next_atom_beyond_those_A": 3.51, "Voronoi_volume_A3": 17.0, "from_the_nearest_Rh_site_A": 0.2, "Bader_charge_e": 0.6}, "emptiest_Rh_site_before_it_was_emptied": {"height_A": -3.34, "neighbours_A": {"Rh": [2.66, 2.67, 2.67, 2.68, 2.69, 2.69, 2.69, 2.7, 2.71, 2.72, 2.73, 2.74]}, "next_atom_beyond_those_A": 3.73, "Voronoi_volume_A3": 13.9}, "nearest_atom_to_that_site_now_A": 2.49, "Bi_to_that_A": 2.49, "over_the_lowest_form_eV": {"r²SCAN": 0.09}}, {"form": "D", "Bi": {"height_A": -3.3, "neighbours_A": {"Rh": [2.71, 2.72, 2.72, 2.74, 2.8, 2.81, 2.82, 2.82, 2.83, 2.87, 2.9]}, "next_atom_beyond_those_A": 3.49, "Voronoi_volume_A3": 16.7, "from_the_nearest_Rh_site_A": 0.19, "Bader_charge_e": 0.61}, "emptiest_Rh_site_before_it_was_emptied": {"height_A": -3.35, "neighbours_A": {"Rh": [2.65, 2.65, 2.66, 2.68, 2.68, 2.68, 2.69, 2.7, 2.71, 2.71, 2.76, 2.79]}, "next_atom_beyond_those_A": 3.76, "Voronoi_volume_A3": 13.9}, "nearest_atom_to_that_site_now_A": 2.54, "Bi_to_that_A": 2.54, "over_the_lowest_form_eV": {"r²SCAN": 0.3}}, {"form": "E", "Bi": {"height_A": -3.3, "neighbours_A": {"Rh": [2.68, 2.72, 2.72, 2.75, 2.77, 2.77, 2.84, 2.85, 2.86, 2.9, 2.94]}, "next_atom_beyond_those_A": 3.64, "Voronoi_volume_A3": 17.0, "from_the_nearest_Rh_site_A": 0.17, "Bader_charge_e": 0.62}, "emptiest_Rh_site_before_it_was_emptied": {"height_A": -3.31, "neighbours_A": {"Rh": [2.66, 2.67, 2.67, 2.68, 2.69, 2.69, 2.69, 2.7, 2.72, 2.73, 2.77, 2.79]}, "next_atom_beyond_those_A": 3.75, "Voronoi_volume_A3": 14.0}, "nearest_atom_to_that_site_now_A": 2.52, "Bi_to_that_A": 2.52, "over_the_lowest_form_eV": {"r²SCAN": 0.34}}, {"form": "F", "Bi": {"height_A": -3.32, "neighbours_A": {"Rh": [2.68, 2.71, 2.73, 2.74, 2.74, 2.79, 2.81, 2.83, 2.86, 2.9, 2.9]}, "next_atom_beyond_those_A": 3.62, "Voronoi_volume_A3": 16.6, "from_the_nearest_Rh_site_A": 0.18, "Bader_charge_e": 0.62}, "emptiest_Rh_site_before_it_was_emptied": {"height_A": -3.34, "neighbours_A": {"Rh": [2.66, 2.67, 2.67, 2.68, 2.69, 2.69, 2.69, 2.7, 2.71, 2.72, 2.73, 2.74]}, "next_atom_beyond_those_A": 3.73, "Voronoi_volume_A3": 13.9}, "nearest_atom_to_that_site_now_A": 2.54, "Bi_to_that_A": 2.54, "over_the_lowest_form_eV": {"r²SCAN": 0.37}}, {"form": "G", "Bi": {"height_A": -3.29, "neighbours_A": {"Rh": [2.74, 2.75, 2.76, 2.76, 2.77, 2.78, 2.79, 2.8, 2.81, 2.81, 2.81, 2.86]}, "next_atom_beyond_those_A": 3.7, "Voronoi_volume_A3": 15.3, "from_the_nearest_Rh_site_A": 0.08, "Bader_charge_e": 0.67}, "emptiest_Rh_site_before_it_was_emptied": {"height_A": -3.35, "neighbours_A": {"Rh": [2.65, 2.65, 2.66, 2.68, 2.68, 2.68, 2.69, 2.7, 2.71, 2.71, 2.76, 2.79]}, "next_atom_beyond_those_A": 3.76, "Voronoi_volume_A3": 13.9}, "nearest_atom_to_that_site_now_A": 2.47, "Bi_to_that_A": 5.36, "over_the_lowest_form_eV": {"r²SCAN": 0.61}}], "lowest_form_over_the_lowest_state_of_Bi_here_eV": {"r²SCAN": 1.0, "PBEsol": 1.04, "RPBE": 0.94}, "main_hops": [{"hop": 1, "between_forms": ["D", "F"], "atoms_that_move_A": [["Bi", 2.37]], "Bi_at_the_top": {"height_A": -3.32, "neighbours_A": {"Rh": [2.53, 2.54, 2.57, 2.61, 2.87, 2.97, 2.98, 3.0]}, "next_atom_beyond_those_A": 3.49, "Voronoi_volume_A3": 18.4, "Bader_charge_e": 0.71}, "top_over_its_two_ends_eV": {"r²SCAN": [0.82, 0.74]}, "top_over_the_lowest_form_eV": {"r²SCAN": 1.11}}, {"hop": 2, "between_forms": ["one that isn't listed", "one that isn't listed"], "atoms_that_move_A": [["Rh", 2.33]], "Rh_at_the_top": {"height_A": -0.92, "neighbours_A": {"Ti": [2.35, 2.77, 2.77], "Rh": [2.54, 2.56, 2.6, 2.98]}, "next_atom_beyond_those_A": 3.1, "Voronoi_volume_A3": 16.9, "Bader_charge_e": -0.68}, "top_over_the_lowest_form_eV": {"r²SCAN": 1.92}}, {"hop": 3, "between_forms": ["one that isn't listed", "one that isn't listed"], "atoms_that_move_A": [["Rh", 2.58]], "Rh_at_the_top": {"height_A": -3.37, "neighbours_A": {"Rh": [2.43, 2.45, 2.55, 2.57, 2.79, 2.9]}, "next_atom_beyond_those_A": 3.12, "Voronoi_volume_A3": 17.7, "Bader_charge_e": 0.02}, "top_over_the_lowest_form_eV": {"r²SCAN": 1.93}}, {"hop": 4, "between_forms": ["one that isn't listed", "one that isn't listed"], "atoms_that_move_A": [["Rh", 2.82]], "Rh_at_the_top": {"height_A": -2.29, "neighbours_A": {"Rh": [2.47, 2.48, 2.59, 2.62, 2.7, 2.86, 2.9], "Bi": [2.9]}, "next_atom_beyond_those_A": 3.32, "Voronoi_volume_A3": 17.2, "Bader_charge_e": -0.07}, "top_over_the_lowest_form_eV": {"r²SCAN": 1.93}}, {"hop": 5, "between_forms": ["E", "G"], "atoms_that_move_A": [["Rh", 2.51]], "Rh_at_the_top": {"height_A": -3.33, "neighbours_A": {"Rh": [2.46, 2.47, 2.5, 2.55]}, "next_atom_beyond_those_A": 2.83, "Voronoi_volume_A3": 17.6, "Bader_charge_e": 0.02}, "top_over_its_two_ends_eV": {"r²SCAN": [1.64, 1.37]}, "top_over_the_lowest_form_eV": {"r²SCAN": 1.98}}], "lowest_route_along_[-101]": {"hops_in_a_repeat": 38, "repeat_A": {"[-101]": 5.37, "[1-21]": 9.31}, "highest_hop": 5, "migration_barrier_eV": {"r²SCAN": 1.98, "PBEsol": 2.25, "RPBE": 1.81}}, "lowest_route_along_[1-21]": {"hops_in_a_repeat": 38, "repeat_A": {"[-101]": 5.37, "[1-21]": 9.31}, "highest_hop": 5, "migration_barrier_eV": {"r²SCAN": 1.98, "PBEsol": 2.25, "RPBE": 1.81}}}, {"defect": "Bi as an interstitial, or on a site beside an interstitial Rh atom", "not_calculated": "The learned potential put this defect's forms, and any routes that it found, over 1 eV above another's."}], "result": {"in the perfect crystal": {"carried_in_r²SCAN_by": "Bi in place of Rh, with one Rh vacancy", "activation_energy_eV": {"r²SCAN": 3.18, "PBEsol": 3.51, "RPBE": 2.94}}, "along [-101]": {"carried_in_r²SCAN_by": "Bi in place of Rh, with one Rh vacancy", "activation_energy_eV": {"r²SCAN": 2.98, "PBEsol": 3.28, "RPBE": 2.75}}, "along [1-21]": {"carried_in_r²SCAN_by": "Bi in place of Rh, with one Rh vacancy", "activation_energy_eV": {"r²SCAN": 2.98, "PBEsol": 3.28, "RPBE": 2.75}}, "segregation_energy_eV_negative_if_bound": {"r²SCAN": -0.44, "PBEsol": -0.43, "RPBE": -0.45}, "easiest_top_over_the_lowest_state_in_the_perfect_crystal_eV": {"r²SCAN": 2.54, "PBEsol": 2.85, "RPBE": 2.31}, "easiest_direction_less_the_perfect_crystal_eV": {"r²SCAN": -0.2, "PBEsol": -0.23, "RPBE": -0.19}, "agreement": "The methods agree on the sign. In r²SCAN, PBEsol and RPBE the activation energy is lower along the interface. They span 0.04 eV, or 17% of the largest.", "with_the_segregation_energy_counted": {"about": "That difference plus the segregation energy is the change in the activation energy of the flux of Bi, while it's dilute and in equilibrium with the perfect crystal. A strongly bound one soon fills its sites, and then gains less.", "easiest_direction_less_the_perfect_crystal_eV": {"r²SCAN": -0.64, "PBEsol": -0.66, "RPBE": -0.63}, "agreement": "The methods agree on the sign. In r²SCAN, PBEsol and RPBE that flux has a lower activation energy along the interface. They span 0.03 eV, or 5% of the largest."}, "log10_rates": {"about": "The common logarithm of (kT/h) exp(−E/kT), per second, with that activation energy as E. The prefactor is assumed, and entropies and correlation are left out, so it may be off by a few powers of ten.", "at_100_C": {"easiest direction": {"r²SCAN": -27.4, "PBEsol": -31.4, "RPBE": -24.3, "spread": 7.1}, "perfect crystal": {"r²SCAN": -30.1, "PBEsol": -34.5, "RPBE": -26.8, "spread": 7.7}}, "at_400_C": {"easiest direction": {"r²SCAN": -9.2, "PBEsol": -11.4, "RPBE": -7.4, "spread": 4.0}, "perfect crystal": {"r²SCAN": -10.7, "PBEsol": -13.1, "RPBE": -8.9, "spread": 4.2}}}}, "structures": {"of": "Bi in place of Rh, with one Rh vacancy, at the interface, relaxed in r²SCAN", "cell_A": [[10.7495, 0.0, 0.0], [-5.3747, 9.3093, 0.0], [5.3747, -3.1031, 22.6404]], "interface_at_z_A": 11.32, "symbols": "N N N N N N N N N N N N N Ti Ti Ti Ti Ti Ti Ti Ti Ti Ti Ti Ti Ti Rh Rh Rh Rh Rh Rh Rh Rh Rh Rh Rh Rh Rh Rh Rh Rh Ti Ti Ti Ti Ti Ti Ti Ti Ti Ti Ti Ti Ti N N N N N N N N N N N N N Ti Ti Ti Ti Ti Ti Ti Ti Ti Ti Ti Ti Ti N N N N N N N N N N N N N Ti Ti Ti Ti Ti Ti Ti Ti Ti Ti Ti Ti Ti Rh Rh Rh Rh Rh Rh Rh Rh Rh Rh Rh Rh Rh Rh Rh Rh Rh Rh Rh Rh Rh Rh Rh Rh Rh Rh Rh Rh Rh Rh Rh Rh Rh Rh Rh Rh Rh Rh Rh Rh Rh Rh Rh Rh Rh Rh Rh Rh Rh Rh Rh Rh Rh Rh Rh Rh Rh Rh Rh Rh Rh Rh Rh Rh Rh Rh Rh Rh Rh Rh Rh Rh Rh Rh Rh Rh Rh Rh Bi", "lowest_form_A": [[9.93, 3.37, 18.46], [12.0, 1.18, 18.49], [2.04, 4.05, 18.47], [14.06, -0.97, 18.46], [4.16, 1.89, 18.52], [4.92, 4.77, 18.52], [-0.01, 6.21, 18.44], [6.21, -0.24, 18.47], [7.03, 2.67, 18.52], [7.85, 5.52, 18.47], [8.24, -2.38, 18.46], [9.1, 0.5, 18.49], [11.13, -1.67, 18.49], [8.7, 2.19, 19.66], [10.74, 0.0, 19.64], [11.54, 2.84, 19.67], [12.8, -2.11, 19.67], [2.91, 0.68, 19.66], [3.64, 3.53, 19.66], [9.51, 5.06, 19.66], [4.99, -1.45, 19.66], [5.87, 1.4, 19.66], [6.59, 4.39, 19.66], [1.61, 5.72, 19.66], [7.88, -0.72, 19.67], [4.5, 6.45, 19.66], [-0.01, 6.21, 21.76], [3.95, -0.75, 21.79], [2.63, 1.65, 21.8], [1.39, 3.95, 21.79], [2.73, 6.26, 21.79], [6.63, -0.76, 21.79], [5.28, 1.58, 21.92], [4.09, 3.95, 21.92], [5.47, 6.21, 21.8], [9.43, -0.79, 21.76], [8.0, 1.46, 21.8], [6.73, 3.8, 21.92], [8.09, 6.13, 21.79], [12.08, -0.73, 21.76], [10.71, 1.54, 21.76], [9.42, 3.81, 21.79], [7.4, 7.12, 12.4], [9.48, 4.91, 12.41], [4.86, -1.43, 12.39], [0.87, 2.84, 12.44], [1.68, 5.76, 12.23], [7.8, -0.69, 12.38], [2.85, 0.72, 12.4], [3.75, 3.61, 12.44], [4.55, 6.47, 12.38], [10.74, -0.01, 12.42], [5.74, 1.45, 12.42], [6.6, 4.26, 12.42], [8.67, 2.1, 12.4], [-1.68, 6.64, 13.55], [0.43, 4.54, 13.52], [1.2, 7.39, 13.51], [2.5, 2.38, 13.62], [3.28, 5.27, 13.55], [9.47, -1.18, 13.56], [4.52, 0.24, 13.59], [5.36, 3.1, 13.63], [6.17, 5.95, 13.59], [12.38, -0.5, 13.57], [7.41, 0.96, 13.6], [8.25, 3.79, 13.6], [10.34, 1.66, 13.59], [7.83, 5.48, 14.78], [9.91, 3.33, 14.79], [-0.01, 6.19, 14.73], [11.99, 1.17, 14.81], [2.06, 4.07, 14.76], [2.86, 6.92, 14.74], [3.29, -0.97, 14.78], [4.13, 1.9, 14.8], [4.94, 4.78, 14.79], [11.14, -1.68, 14.79], [6.18, -0.24, 14.77], [7.02, 2.63, 14.79], [9.08, 0.48, 14.79], [9.5, 5.01, 16.02], [11.58, 2.86, 16.03], [1.64, 5.73, 16.0], [2.89, 0.7, 16.04], [3.71, 3.58, 16.05], [4.52, 6.45, 16.03], [4.95, -1.44, 16.01], [5.78, 1.43, 16.05], [6.59, 4.3, 16.05], [12.8, -2.16, 16.03], [7.84, -0.72, 16.02], [8.68, 2.15, 16.04], [10.74, -0.0, 16.03], [8.26, 3.83, 17.29], [10.34, 1.68, 17.27], [0.41, 4.54, 17.27], [12.39, -0.49, 17.27], [2.47, 2.38, 17.29], [3.29, 5.25, 17.28], [9.09, 6.68, 17.27], [4.55, 0.23, 17.29], [5.37, 3.11, 17.32], [6.18, 5.97, 17.29], [6.6, -1.9, 17.27], [7.44, 0.97, 17.29], [9.49, -1.19, 17.26], [-4.02, 8.58, 1.42], [-0.02, 1.56, 1.42], [-1.38, 3.89, 1.44], [-2.68, 6.27, 1.44], [-1.32, 8.59, 1.44], [2.68, 1.57, 1.41], [1.31, 3.87, 1.44], [0.01, 6.22, 1.48], [1.39, 8.53, 1.44], [5.4, 1.57, 1.4], [4.03, 3.88, 1.4], [2.72, 6.19, 1.44], [4.06, 8.54, 1.42], [8.07, 1.55, 1.41], [6.72, 3.91, 1.4], [5.39, 6.24, 1.41], [-2.67, 7.8, 3.62], [1.36, 0.8, 3.6], [-0.0, 3.12, 3.62], [-1.35, 5.46, 3.61], [0.02, 7.79, 3.62], [4.05, 0.82, 3.61], [2.7, 3.13, 3.61], [1.36, 5.45, 3.62], [2.71, 7.78, 3.62], [6.73, 0.8, 3.61], [5.39, 3.13, 3.61], [4.07, 5.45, 3.59], [5.4, 7.79, 3.62], [9.41, 0.8, 3.62], [8.06, 3.12, 3.62], [6.73, 5.46, 3.61], [-1.33, 7.03, 5.79], [2.7, 0.04, 5.8], [1.36, 2.36, 5.8], [-0.0, 4.7, 5.77], [1.38, 7.01, 5.79], [5.41, 0.04, 5.8], [4.05, 2.36, 5.81], [2.72, 4.69, 5.76], [4.06, 7.02, 5.79], [8.1, 0.04, 5.8], [6.74, 2.37, 5.81], [5.39, 4.7, 5.8], [6.73, 7.03, 5.81], [10.78, 0.04, 5.81], [9.43, 2.37, 5.81], [8.06, 4.71, 5.8], [-0.0, 6.32, 7.95], [4.1, -0.71, 8.0], [2.76, 1.54, 8.01], [2.75, 6.28, 7.97], [6.79, -0.73, 7.99], [5.42, 1.59, 8.01], [4.12, 3.89, 8.0], [5.39, 6.23, 8.01], [9.45, -0.75, 8.02], [8.08, 1.61, 8.01], [6.72, 3.93, 8.01], [8.07, 6.28, 7.98], [12.13, -0.72, 8.02], [10.73, 1.56, 8.02], [9.32, 3.95, 8.0], [0.18, 7.73, 10.17], [4.16, 0.77, 10.29], [2.69, 3.05, 10.39], [3.98, 5.39, 10.26], [2.78, 7.69, 10.23], [6.83, 0.8, 10.27], [5.39, 3.13, 10.32], [6.74, 5.53, 10.28], [5.44, 7.79, 10.3], [9.43, 0.75, 10.32], [8.04, 3.22, 10.28], [-1.28, 5.56, 10.18], [-2.6, 7.87, 10.27], [1.33, 0.82, 10.31], [-0.13, 3.11, 10.38], [1.35, 4.0, 8.23]], "top_of_the_easiest_route_A": [[9.93, 3.37, 18.46], [12.0, 1.18, 18.49], [2.04, 4.05, 18.47], [14.06, -0.97, 18.46], [4.16, 1.89, 18.52], [4.92, 4.77, 18.52], [-0.01, 6.21, 18.44], [6.21, -0.24, 18.47], [7.03, 2.67, 18.52], [7.85, 5.52, 18.47], [8.24, -2.38, 18.46], [9.1, 0.5, 18.49], [11.13, -1.67, 18.49], [8.7, 2.19, 19.66], [10.74, 0.0, 19.64], [11.54, 2.84, 19.67], [12.8, -2.11, 19.67], [2.91, 0.68, 19.66], [3.64, 3.53, 19.66], [9.51, 5.06, 19.66], [4.99, -1.45, 19.66], [5.87, 1.4, 19.66], [6.59, 4.39, 19.66], [1.61, 5.72, 19.66], [7.88, -0.72, 19.67], [4.5, 6.45, 19.66], [-0.01, 6.21, 21.76], [3.95, -0.75, 21.79], [2.63, 1.65, 21.8], [1.39, 3.95, 21.79], [2.73, 6.26, 21.79], [6.63, -0.76, 21.79], [5.28, 1.58, 21.92], [4.09, 3.95, 21.92], [5.47, 6.21, 21.8], [9.43, -0.79, 21.76], [8.0, 1.46, 21.8], [6.73, 3.8, 21.92], [8.09, 6.13, 21.79], [12.08, -0.73, 21.76], [10.71, 1.54, 21.76], [9.42, 3.81, 21.79], [7.38, 7.16, 12.44], [9.46, 4.95, 12.39], [4.84, -1.37, 12.42], [0.86, 2.87, 12.39], [1.67, 5.83, 12.31], [7.8, -0.68, 12.4], [2.84, 0.75, 12.42], [3.76, 3.63, 12.46], [4.54, 6.49, 12.42], [10.74, 0.02, 12.4], [5.75, 1.46, 12.45], [6.6, 4.28, 12.41], [8.66, 2.11, 12.38], [-1.69, 6.66, 13.56], [0.42, 4.57, 13.5], [1.19, 7.43, 13.56], [2.49, 2.41, 13.61], [3.28, 5.3, 13.58], [9.48, -1.16, 13.57], [4.51, 0.27, 13.62], [5.36, 3.11, 13.64], [6.16, 5.96, 13.6], [12.38, -0.48, 13.59], [7.42, 0.98, 13.61], [8.24, 3.8, 13.59], [10.34, 1.69, 13.56], [7.83, 5.49, 14.79], [9.92, 3.35, 14.76], [-0.02, 6.21, 14.74], [11.98, 1.2, 14.79], [2.04, 4.09, 14.76], [2.87, 6.95, 14.78], [3.28, -0.95, 14.79], [4.12, 1.92, 14.81], [4.93, 4.79, 14.8], [11.13, -1.66, 14.8], [6.18, -0.22, 14.79], [7.02, 2.64, 14.8], [9.09, 0.5, 14.78], [9.5, 5.02, 16.01], [11.57, 2.88, 16.02], [1.64, 5.74, 16.01], [2.88, 0.72, 16.05], [3.7, 3.59, 16.05], [4.52, 6.46, 16.04], [4.94, -1.43, 16.02], [5.78, 1.44, 16.06], [6.6, 4.3, 16.05], [12.79, -2.15, 16.03], [7.84, -0.7, 16.03], [8.68, 2.17, 16.04], [10.74, 0.01, 16.03], [8.26, 3.84, 17.29], [10.34, 1.69, 17.27], [0.41, 4.54, 17.27], [12.39, -0.48, 17.27], [2.47, 2.38, 17.29], [3.29, 5.26, 17.29], [9.08, 6.68, 17.28], [4.54, 0.24, 17.29], [5.37, 3.11, 17.32], [6.18, 5.98, 17.29], [6.6, -1.9, 17.27], [7.44, 0.97, 17.29], [9.49, -1.18, 17.27], [-4.02, 8.55, 1.41], [-0.02, 1.53, 1.41], [-1.38, 3.87, 1.43], [-2.67, 6.25, 1.44], [-1.31, 8.57, 1.44], [2.68, 1.55, 1.4], [1.31, 3.85, 1.43], [0.02, 6.2, 1.48], [1.4, 8.5, 1.44], [5.4, 1.55, 1.4], [4.03, 3.85, 1.4], [2.72, 6.16, 1.44], [4.07, 8.5, 1.41], [8.07, 1.52, 1.4], [6.71, 3.89, 1.41], [5.39, 6.21, 1.41], [-2.66, 7.76, 3.6], [1.34, 0.77, 3.56], [-0.02, 3.09, 3.58], [-1.34, 5.41, 3.6], [0.04, 7.76, 3.62], [4.06, 0.79, 3.62], [2.7, 3.09, 3.61], [1.38, 5.4, 3.63], [2.73, 7.73, 3.62], [6.75, 0.77, 3.59], [5.38, 3.09, 3.61], [4.06, 5.4, 3.62], [5.41, 7.74, 3.6], [9.42, 0.75, 3.6], [8.06, 3.09, 3.6], [6.73, 5.42, 3.61], [-1.3, 6.95, 5.74], [2.67, 0.0, 5.73], [1.29, 2.28, 5.7], [0.03, 4.63, 5.78], [1.4, 6.95, 5.8], [5.43, 0.02, 5.76], [4.0, 2.3, 5.88], [2.69, 4.58, 5.87], [4.07, 6.94, 5.8], [8.1, -0.02, 5.8], [6.74, 2.32, 5.8], [5.41, 4.64, 5.81], [6.76, 6.97, 5.8], [10.77, -0.04, 5.78], [9.41, 2.32, 5.78], [8.1, 4.65, 5.78], [0.13, 6.14, 7.92], [2.14, 2.62, 7.99], [2.77, 6.14, 7.98], [6.86, -0.8, 8.01], [5.49, 1.6, 8.03], [4.23, 3.92, 8.04], [5.46, 6.19, 8.02], [9.47, -0.84, 8.01], [8.1, 1.55, 8.0], [6.81, 3.88, 8.01], [8.12, 6.18, 7.97], [12.1, -0.77, 7.98], [10.67, 1.47, 7.96], [9.48, 3.87, 7.95], [1.47, 5.18, 9.99], [0.32, 7.6, 10.29], [4.29, 0.71, 10.41], [2.83, 2.94, 10.42], [4.13, 5.33, 10.3], [2.9, 7.62, 10.27], [6.92, 0.74, 10.3], [5.51, 3.06, 10.33], [6.86, 5.47, 10.29], [5.54, 7.73, 10.33], [9.51, 0.69, 10.3], [8.18, 3.15, 10.26], [-1.18, 5.45, 10.12], [-2.51, 7.77, 10.36], [1.44, 0.75, 10.25], [0.09, 3.04, 10.13], [4.07, -0.67, 8.02]]}, "run_times": ["search for forms and paths on the learned potential PET-MAD, 15 runs (107 to 187 atoms): 2 to 2,683 s each on 8 vCPUs (AMD EPYC, Intel Xeon).", "search for forms and paths on the learned potential PET-MAD, 2 runs (186 to 188 atoms): 4,976 to 12,828 s each on 16 vCPUs (AMD EPYC).", "force constants on the learned potential PET-MAD, from which DFT's optimiser starts, 28 runs (186 to 187 atoms): 58 to 178 s each on 8 vCPUs (AMD EPYC, Intel Xeon).", "r²SCAN relaxations of forms, paths and saddles in the DFT code, 29 runs (186 to 187 atoms): 16 to 75 s each on one H100.", "r²SCAN single point, with a search for lower electronic states, in the DFT code, 21 runs (107 to 187 atoms): 37 to 95 s each on one H100.", "PBEsol stresses of the perfect crystal, for its lattice, in the DFT code (1 atoms): 6 s on 16 vCPUs (AMD EPYC).", "PBEsol single point, with a search for lower electronic states, in the DFT code, 8 runs (107 to 187 atoms): 22 to 51 s each on one H100.", "RPBE stresses of the perfect crystal, for its lattice, in the DFT code (1 atoms): 5 s on 16 vCPUs (AMD EPYC).", "RPBE single point, with a search for lower electronic states, in the DFT code, 9 runs (107 to 187 atoms): 23 to 75 s each on one H100.", "r²SCAN relaxations of forms, paths and saddles in the DFT code (186 atoms): 1,991 s on 16 vCPUs (AMD EPYC 9755).", "r²SCAN single point, with a search for lower electronic states, in the DFT code (187 atoms): 116 s on one H200.", "PBEsol single point, with a search for lower electronic states, in the DFT code, 2 runs (108 to 187 atoms): 21 to 75 s each on one H200.", "r²SCAN relaxations of forms, paths and saddles in the DFT code, 5 runs (107 to 108 atoms): 275 to 540 s each on 8 vCPUs (AMD EPYC 9755).", "RPBE single point, with a search for lower electronic states, in the DFT code (108 atoms): 22 s on one H200."]}